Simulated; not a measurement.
{"formula": "Fr2PdCl5", "space_group": "P4/mmm", "property": "relaxed structure and formation energy", "method": {"name": "r²SCAN+rVV10", "program": "dft", "known_error": "On compounds with a large volume per atom in our tests, it missed measured formation enthalpies by 0.06 eV per atom and volumes by 1.7% on average."}, "notes": ["A learned potential took the relaxation's first steps, and DFT finished it. No distortion of lower symmetry was looked for, except any that an order of spins or orbitals brings, so the crystal may be unstable against one.", "The hull is built from a list of measured and predicted phases of these elements, in the same method. Most of those were relaxed by a learned potential and then loosely by DFT, which in a few left the potential's cell as it was.", "A label such as Cl1 counts that element's sites, in the structure's order.", "Our list of phases has no other structure of this formula, so none was compared.", "Nearly all the compounds of Fr from which the hull is built are copies of like elements' compounds, so a missing competing phase is likelier than usual.", "Francium has no stable isotope, so this crystal is radioactive.", "Its gap is called direct or indirect in the zone of the magnetic cell, which is twice as large as the crystal's primitive cell and folds its bands.", "r²SCAN+rVV10 can choose the wrong magnetic order, or give one to a crystal that really has none."], "caution": "Some of these results are doubtful; see the notes after them.", "values": {"formation_energy_eV_per_atom": -1.573, "energy_above_hull_meV_per_atom": 0, "band_gap_eV": 0.38, "gap_is_direct": false, "least_direct_gap_eV": 0.4, "density_g_per_cm3": 4.53, "volume_Å3_per_atom": 33.4, "magnetic_order": "antiferromagnetic", "kind_of_order_is_decided_in_this_method": true, "net_moment_μB_per_formula_unit": 0.0, "dimensions_of_bonding": 3, "is_polar": false, "nearest_neighbours_Å": {"Pd–Cl": 2.34, "Fr–Cl": 3.62}, "neighbours": {"Fr": "10 Cl at 3.62 Å", "Pd": "6 Cl (4 at 2.34 and 2 at 2.55 Å) [PdCl₆ octahedron]", "Cl1": "2 Pd at 2.55 Å (180° apart) and 4 Fr at 3.62 Å", "Cl2": "1 Pd at 2.34 Å and 4 Fr at 3.62 Å"}, "lowest_mixture_of_other_formulas": [{"formula": "Fr2PdCl6", "space_group": "Fm-3m", "share_of_atoms": 0.562, "formation_energy_eV_per_atom": -1.495, "structure_is_by_analogy": true}, {"formula": "FrPdCl3", "space_group": "Pm-3m", "share_of_atoms": 0.312, "formation_energy_eV_per_atom": -1.4, "structure_is_by_analogy": true}, {"formula": "FrCl", "space_group": "Pm-3m", "share_of_atoms": 0.125, "formation_energy_eV_per_atom": -2.266, "structure_is_by_analogy": true}], "energy_above_that_mixture_meV_per_atom": -11}, "structure": {"cell": {"a": 7.244, "c": 5.091}, "sites": [["Fr", "2e", 0, 0.5, 0.5], ["Pd", "1a", 0, 0, 0], ["Cl", "1b", 0, 0, 0.5], ["Cl", "4j", 0.2287, 0.2287, 0]], "relaxed_in": "r²SCAN+rVV10", "before_relaxation": {"source": "a guess, made by putting other elements into another crystal's structure, with its cell estimated from like compounds, by learned potentials and a fit to DFT's volumes", "space_group": "P4/mmm", "cell": {"a": 7.421, "c": 5.09}, "sites": [["Fr", "2e", 0, 0.5, 0.5], ["Pd", "1a", 0, 0, 0], ["Cl", "1b", 0, 0, 0.5], ["Cl", "4j", 0.2267, 0.2267, 0]]}}, "notes_on_the_results": {"notes": ["Through its 6 Cl, Pd shares corners with 2 Pd (Pd–Cl–Pd 180°). That count leaves out Fr.", "The formation energy is relative to bcc Fr (a calculated form, as the solid has never been made), fcc Pd (ferromagnetic in r²SCAN+rVV10, unlike the real metal; the moments lower that metal by about 10 meV per Pd atom) and Cl₂ molecules.", "The relaxed crystal is itself among the listed phases, one built by analogy with a form of Cs₂PdCl₅.", "Its bands and formation energy have no values with spin–orbit coupling, since the further runs for that didn't find the crystal's gap again, even without the coupling. Those runs have no gap, with the coupling or without it.", "In r²SCAN+rVV10, a gap as narrow as this crystal's is often half the real one, or less."]}, "run_times": {"relaxation_and_ground_state": ["The learned potential PET-MAD, first guess at the structure, which DFT may not use (8 atoms): 13 s on 4 vCPUs (AMD EPYC).", "r²SCAN+rVV10 single point, 9 runs: from 10 s (8 atoms, 72 k-points, light settings) to 50 s (16 atoms, 32 k-points, spin-polarised, light settings) on 4 vCPUs, summing to 4.6 min.", "r²SCAN+rVV10 single point, 5 runs (spin-polarised): from 21 s (16 atoms, 32 k-points, light settings) to 76 s (16 atoms, 72 k-points) on 16 vCPUs, summing to 3.4 min.", "r²SCAN+rVV10 relaxation (8 atoms, 144 k-points, 4 steps): 40 s on 16 vCPUs (Intel Xeon).", "r²SCAN+rVV10 single point with band energies, 4 runs (16 atoms, spin-polarised): from 17 s (3×3×3 k-mesh, bands at 8 k-points) to 60 s (192 k-points, bands at 21 k-points) on 16 vCPUs, summing to 2.6 min.", "r²SCAN+rVV10+SOC single point with band energies (16 atoms, 3×3×3 k-mesh, bands at 8 k-points): 2.9 min on 16 vCPUs (AMD EPYC).", "Together these used 2.9 vCPU-hours."]}}